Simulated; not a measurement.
{"formula": "V6Ge5", "space_group": "Ibam", "property": "Bader charges", "method": {"name": "r²SCAN, with Bader's analysis of the density", "program": "our DFT code", "known_error": "In our tests on over 100 crystals, our DFT code's and VASP's mean charges of an element differed by 0.01 e in the median, and by about 0.3 e at most, in perchlorates, where our DFT code's match a calculation with all the electrons."}, "notes": ["Sites are numbered by element in the order of the structure's list, and are given only where an element's atoms differ by 0.05 e or more.", "A Bader charge is not an oxidation state: in a salt it's usually smaller, and in an alloy it also counts how the atoms share the space.", "Our own script averages the atoms' charges, and gives any maximum of the density on a bond between two like atoms of a non-metal or metalloid to those atoms.", "Electrons between the atoms, as in an electride, count as an atom's unless the density has a maximum there.", "The remaining notes are on the crystal's structure and ground state.", "r²SCAN can give a metal moments that are too large, or that the real one lacks, and can choose the wrong order.", "r²SCAN's large moments on V made several metals' volumes over 5% too large in our tests."], "caution": "The crystal's structure or ground state is in some doubt; see the notes after the results.", "structure": {"cell": {"a": 7.636, "b": 16.494, "c": 5}, "sites": [["V", "8g", 0, 0.3091, 0.25], ["V", "8j", 0.115, 0.1475, 0], ["V", "8j", 0.2461, 0.4346, 0], ["Ge", "4a", 0, 0, 0.25], ["Ge", "8j", 0.0981, 0.5665, 0], ["Ge", "8j", 0.1993, 0.7885, 0]], "relaxed_in": "r²SCAN", "starting_structure": "a guess, made by putting other elements into another crystal's structure, and relaxing or resizing it with learned potentials"}, "values": {"mean_charges_e": {"V": 0.87, "Ge": -1.04}, "charges_of_unlike_sites_e": {"V1": 0.79, "V2": 0.94, "V3": 0.88, "Ge1": -0.92, "Ge2": -0.91, "Ge3": -1.24}, "mean_basin_volumes_Å3": {"V": 11.0, "Ge": 18.2}}, "ground_state": {"method": "r²SCAN", "program": "our DFT code", "energy_above_hull_meV_per_atom": 19, "magnetic_order": "ferrimagnetic", "kind_of_order_is_decided_in_this_method": false}, "notes_on_the_results": {"notes": ["The remaining notes are on the crystal's structure and ground state.", "The magnetic order is undecided, since the lowest states are too close to rank with confidence.", "In its magnetic order, a distortion shifts atoms by up to 0.02 Å, which is averaged out in the structure that is given."]}, "run_times": {"this_property": ["Our DFT code, r²SCAN single point with Bader charges (22 atoms, 320 k-points, spin-polarised): 4.0 min on 16 vCPUs (AMD EPYC)."]}}